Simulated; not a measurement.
{"what": "One Ar atom of 25 eV hits bare Si₀.₅Ge₀.₅(100), with buckled dimers (p(2×2)), along the normal, as an ion from a plasma would", "aimed_at": "a point 0.1 Å from the highest Si atom", "series": "Other records change one of the energy, the projectile, the angle, the aim and the surface.", "method": "Born–Oppenheimer dynamics on r²SCAN forces from plane-wave PAW DFT in VASP, at a cutoff of 400 eV, with the PAW files Si_GW, Ge_d, H_GW and Ar_GW, the Γ point, Gaussian smearing of 0.08 eV and no dipole correction. Our script moved the atoms by velocity Verlet, with a varying time step. The slab was relaxed in r²SCAN, to forces of 0.04 eV/Å, and starts at rest, with no thermal or zero-point motion. The Ar arrives as a neutral atom with 25 eV far from the surface, and stands for an ion that has been neutralised on its way in. The atoms at the slab's back are on weak springs, with friction and a mass of at least 16 daltons, so that they take up the shock as a deep solid would. Atoms over 6.3 Å to the side of the first contact have a weaker friction, which takes up what would have spread sideways, unless the projectile has touched them or they're off their sites. Spin-polarised states are tried as atoms come loose. They're also tried every 70 steps while a bond is broken. If a trial's state is lower, and the atom or group that gains the moment is loose, that gets the difference back as motion, having been pulled back by too high a state. Otherwise the difference is lost. Whatever comes clear of the slab is taken out of the cell, and its energy is corrected for the rest of its way by calculating it and the slab apart. The run ends 60 fs after the last atom had 1 eV or was on its way out, or at a limit of time or steps. It goes on for up to 510 fs after the hardest collision while a halogen, or a projectile heavier than He, is driven in and most of the energy is potential, since it may then rebound. If a bond has changed, an atom other than H is over 2 Å from its place, or the slab has gained or lost an atom, it's then relaxed with its back held, which is a sudden quench.", "surface": "The slab was cut from the bulk crystal, with 7 atomic layers and an H-capped back. The lowest 2 layers and their H are held. The alloy is one random arrangement, with each layer half Ge and every dimer Si–Ge, whereas Ge gathers at a real face. For this impact it was repeated sideways, to 2 times the area. The cell is Ge₅₆Si₅₆H₃₂, over 245 Å², and 9.5 Å thick. Here only 64 atoms count as its back, and the rest are free.", "known_errors": "This is one trajectory, and no yield or mean. The first collision changes smoothly with the aim and the energy, but what leaves and what damage stays can change wholly with a shift of a few tenths of an Å, as a real surface's vibrations would bring. The surface is undamaged, where one under a plasma is soon disordered. The electrons stay in their ground state, so an ion's neutralisation energy and any heating of the electrons are left out. Along the part of its path that lies no more than 1 Å outside the slab, Lindhard and Scharff's formula puts the projectile's loss to them at 0.6 eV (2% of its energy), which is only a rough guide for so slow an atom. The usual cells' sizes and frictions were tested with the learned potential NEP89 and a ZBL repulsion, on 780 impacts of Ar at 25 to 75 eV on 13 surfaces, against cells of about 800 to 1,500 atoms, which for the amorphous ones were wider but no deeper. The projectile's fate was the same in 97%, and the energy that it kept differed by a mean 0.4% of the impact's. Where either cell lost an atom off its top, both lost as many in about 70%. The counts of broken bonds differed by 28% of their mean. This sort of impact hasn't been checked against measurements.", "depths": "Depths count down from the host's top, which is the highest atom of its own elements in the slab at rest, outside any loose molecule, and are negative above that. Bonds are judged by distance.", "first_atoms_near_the_line_of_flight_in_r²SCAN": [{"atom": "Si", "depth_Å": 0.92, "off_the_line_by_Å": 0.1, "bonded_to": "3 Ge", "its_shortest_bond_Å": 2.34, "Bader_charge_e": 0.25}, {"atom": "Ge", "depth_Å": 3.13, "off_the_line_by_Å": 1.97, "bonded_to": "2 Ge and 2 Si", "its_shortest_bond_Å": 2.39, "Bader_charge_e": -0.26}, {"atom": "Ge", "depth_Å": 4.58, "off_the_line_by_Å": 0.99, "bonded_to": "1 Ge and 3 Si", "its_shortest_bond_Å": 2.37, "Bader_charge_e": -0.37}, {"atom": "Si", "depth_Å": 5.85, "off_the_line_by_Å": 1.08, "bonded_to": "2 Ge and 2 Si", "its_shortest_bond_Å": 2.36, "Bader_charge_e": 0.24}], "outcome_in_r²SCAN": "The Ar is reflected, and keeps 2.35 eV (9.4% of its energy). Nothing else leaves within 452 fs. Once relaxed, atoms of the slab that have moved by over 1 Å: 1 Ge and 2 Si (the deepest began 5.9 Å beneath the host's top). The furthest move is 4.76 Å. Bonds between its remaining atoms that are broken: 7 Ge–Si, 2 Si–Si and 1 Ge–Ge. New ones: 6 Si–Si, 5 Ge–Si and 2 Ge–Ge (2.34 to 2.84 Å).", "the_trajectory_in_r²SCAN": {"fs": 452, "steps": 179, "the_projectile's_greatest_depth_Å": -0.08, "its_closest_approaches_Å": {"Ge": 2.48, "Si": 1.51}, "falls_to_a_lower_electronic_state": ["0.09 eV at 129 fs"], "what_came_clear": [{"what": "Ar", "through": "the top", "clear_after_fs": 240, "kinetic_energy_far_away_eV": 2.35, "degrees_from_the_normal": 30, "turned_by_degrees": 150, "cost_of_the_rest_of_its_way_when_taken_out_eV": 0.01}], "greatest_kinetic_energy_of_one_of_the_slab's_atoms_eV": {"Si": {"in_the_trajectory": 17.65, "from_a_head-on_collision_of_two_free_atoms": 24.24}, "Ge": {"in_the_trajectory": 9.06, "from_a_head-on_collision_of_two_free_atoms": 22.89}}, "where_the_energy_is_at_the_end_eV": {"the_motion_of_all_that_left": 2.35, "the_motion_of_all_that_stayed": 3.61, "potential_energy": 12.09, "taken_up_by_friction": 6.95, "lost_in_changes_of_electronic_state": 0.09, "lost_by_the_total's_error": -0.1}, "some_steps": {"columns": ["fs", "the projectile's depth, Å", "its kinetic energy, eV", "its nearest atom, Å", "the slab's kinetic energy, eV", "the potential energy, eV"], "rows": [[1.2, -3.02, 25.02, "Ge 3.87", 0.0, -0.02], [7.1, -2.37, 24.93, "Si 3.29", 0.0, 0.08], [13.0, -1.72, 24.39, "Si 2.64", 0.0, 0.63], [19.1, -1.07, 22.18, "Si 2.01", 0.05, 2.78], [26.0, -0.45, 10.02, "Si 1.51", 3.19, 11.91], [27.5, -0.35, 6.28, "Si 1.51", 6.38, 12.47], [46.7, -0.08, 1.32, "Ge 2.53", 11.64, 12.02], [70.0, -0.17, 1.53, "Ge 2.68", 14.96, 8.6], [113.6, -0.71, 1.95, "Si 3.16", 9.15, 13.81], [155.6, -1.48, 1.98, "Ge 2.92", 5.26, 16.7], [197.6, -2.56, 2.29, "Ge 3.28", 5.4, 15.19], [233.6, -3.6, 2.36, "Ge 4.11", 6.09, 13.65], [275.6, null, null, null, 6.27, 12.79], [443.5, null, null, null, 3.68, 12.22]]}}, "the_hardest_collision": {"about": "The step with the greatest force on the projectile, before anything had left. Its potential energy counts from the slab at rest and the projectile far away, and is a single point in each method on r²SCAN's structures. ", "fs": 27.5, "depth_Å": -0.35, "nearest_atom": "Si", "distance_Å": 1.51, "r²SCAN_force_eV_per_Å": 42.2, "the_projectile's_kinetic_energy_eV": 6.28, "potential_energy_eV": {"r²SCAN": 12.47, "r²SCAN+rVV10": 12.32, "PBEsol": 11.96, "RPBE": 13.05, "HSE06": 12.56}, "the_methods'_spread": "1.09 eV, which is 4% of the impact's energy"}, "afterwards": {"about": "The slab was relaxed in r²SCAN to forces of 0.06 eV/Å, which can leave a few tenths of an eV of strain. The lasting energy is that of this slab, and of each atom or group that was taken out, relaxed and at rest, over the untouched slab's and the free projectile's. The other methods' are single points on r²SCAN's structures. One k-point couples the damage to its periodic images, so each method's value includes +0.88 eV, by which a shifted 2×2 mesh changes r²SCAN's on the same structures.", "lasting_energy_eV (negative is downhill)": {"r²SCAN": 6.15, "r²SCAN+rVV10": 6.11, "PBEsol": 5.07, "RPBE": 5.09}, "methods_on_its_sign": "they agree", "starting_places_with_no_like_atom_within_1_Å": "1 Ge and 2 Si", "net_moment_before_and_after_μB": [0.0, 0.1], "the_furthest_moves_of_over_1_Å": ["Si from -0.09 -0.03 -0.92 to 1.32 -4.55 -0.34", "Si from -2.25 1.91 -5.87 to 0.33 -0.17 -3.63", "Ge from -0.85 0.50 -4.58 to -1.91 1.58 -5.86"]}, "starting_structure": {"about": "36 atoms at and beneath the first contact, relaxed in r²SCAN. All places are in Cartesian Å, with x and y from the aim, and z from the host's top. The line of flight crosses x = y = 0 at z = -0.92.", "cell": [[11.067, 11.067, 0.0], [-11.067, 11.067, 0.0], [0.0, 0.0, 23.5]], "r²SCAN_gap_on_these_k-points_eV": 0.59, "atoms": ["Ge -2.56 -3.03 0.00", "Ge 3.64 -4.28 -0.01", "Ge 3.01 2.54 -0.06", "Ge -1.90 1.37 -0.07", "Si -0.09 -0.03 -0.92", "Si -4.35 -1.63 -0.95", "Si 1.18 3.90 -0.97", "Ge 4.56 -2.44 -1.45", "Ge -3.45 -4.87 -1.46", "Ge 2.07 0.69 -1.48", "Si -0.90 3.07 -1.54", "Ge -0.86 -2.14 -1.72", "Si -3.52 0.41 -1.74", "Si 2.01 -5.14 -1.75", "Si 2.01 5.93 -1.75", "Si 4.66 3.40 -1.75", "Ge -2.16 4.63 -2.89", "Ge 3.28 -0.92 -2.92", "Si -4.97 1.90 -2.92", "Si 0.60 -3.65 -2.97", "Ge -4.97 -3.65 -3.10", "Ge 0.55 1.89 -3.13", "Si -2.23 -0.88 -3.23", "Si 3.32 4.64 -3.23", "Si -0.78 -5.03 -4.30", "Ge 4.73 0.49 -4.31", "Ge -3.61 3.27 -4.38", "Si 1.91 -2.27 -4.41", "Si -3.57 -2.28 -4.48", "Si 1.96 3.26 -4.49", "Ge -0.85 0.50 -4.58", "Ge -2.17 -3.69 -5.75", "Ge 3.32 1.85 -5.80", "Si 0.61 -0.89 -5.85", "Si -2.25 1.91 -5.87", "Si 1.94 0.51 -7.20"]}, "run_times": ["r²SCAN relaxation in VASP (144 atoms): 4,425 s on 32 vCPUs (AMD EPYC).", "single points of a free atom or molecule in VASP, in several spin states (r²SCAN) (1 atoms): 32 s on 16 vCPUs (AMD EPYC).", "a leg of a r²SCAN trajectory in VASP, 5 runs (145 atoms): 3,366 to 7,639 s each on 32 vCPUs (AMD EPYC, Intel Xeon).", "r²SCAN relaxation in VASP, after an impact (144 atoms): 6,129 s on 32 vCPUs (AMD EPYC).", "single points in VASP (r²SCAN, r²SCAN+rVV10, PBEsol, RPBE), 3 runs (144 to 145 atoms): 399 to 1,728 s each on 32 vCPUs (AMD EPYC, Intel Xeon).", "single points of a free atom or molecule in VASP, in several spin states (r²SCAN, r²SCAN+rVV10, PBEsol, RPBE) (1 atoms): 54 s on 16 vCPUs (AMD EPYC).", "single point in VASP (r²SCAN), 2 runs (144 atoms): 846 to 1,983 s each on 32 vCPUs (AMD EPYC).", "r²SCAN single point in VASP, with Bader's charges by critic2 (144 atoms): 305 s on 32 vCPUs (AMD EPYC).", "single points in VASP (r²SCAN, HSE06), 2 runs (144 to 145 atoms): 2,214 to 4,619 s each on 32 vCPUs (AMD EPYC).", "single points of a free atom or molecule in VASP, in several spin states (r²SCAN, HSE06) (1 atoms): 52 s on 16 vCPUs (AMD EPYC)."]}